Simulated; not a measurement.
{"title": "C dissolved in NiSi₂, between its sites and at its vacancies", "series": ["C in silicides, at vacancies", "C in silicides, between the sites", "Light impurities in NiSi₂, at Ni vacancies", "Light impurities in NiSi₂, at Si vacancies", "Light impurities in NiSi₂, between the sites"], "method": "Plane-wave PAW DFT in VASP 6.6.1, in a neutral periodic cell of the ideal crystal, of fixed size, with no spin–orbit coupling. The supercells have no spin, though PBEsol tested the guest's main structures for a moment. The learned potentials PET-MAD-S 1.6 and PET-OMat-S 1.0 proposed structures and shaped the optimiser's steps, and give none of the values. r²SCAN relaxed them with quicker settings: a coarse 2×2×2 k-mesh, a smearing of 0.2 eV, a cutoff of 400 eV, and softer PAW datasets, some with fewer semicore shells. Those also gave the guest's force constants, by central differences with the host held still. Its final energies are single points at 500 eV, with the recommended or harder datasets, on a 4×4×4 mesh in the coarse mesh's density (Harris's energy), extrapolated from a smearing of 0.1 eV to none. For those each structure was given any symmetry that it had within 0.1 Å, and stretched to those datasets' lattice, which was relaxed at 800 eV. r²SCAN+rVV10, PBEsol and RPBE gave single points at those structures on the coarse mesh, stretched to each one's own lattice (for r²SCAN+rVV10 only to first order, by the pressure), and take r²SCAN's correction for the mesh and its force constants. Each relaxed its own gases and elements.", "search": "Each potential relaxed the guest from starts all over the crystal and within 2.8 Å of each vacancy, and shook the lowest forms. Forms with a neighbour of another element in the vacancy, and the guest at that neighbour's site, were also sought. r²SCAN screened the unlike low ones by single points, and relaxed the likeliest. A lower form can be missed, and the guest meets no other defect or guest. Twenty random cases were searched again, harder and from another seed but with the same potentials. They gave no lower interstitial, and one trap that was 0.04 eV lower. ", "definitions": "A solution energy is that of putting one guest atom in the crystal, in the lowest form found, and is positive where that costs energy. It's static unless it has the zero-point energies, of the guest and the gas alone. At a vacancy the guest may take the empty site or lie beside it, and the removed atom joins its own pure element (face-centred cubic Ni; diamond-cubic Si), so those energies are lower in a crystal that is poor in that element, and the sites are not for one equilibrium. A binding energy is that gained when an interstitial guest meets a vacancy that is already there. A solubility is the guests per host atom in equilibrium with 1 bar of each named gas, for an ideal gas and guests that don't meet. Above about −2 it only says how far the guest's activity must fall for the solution to be dilute, and any compound that the guest forms with the host would cap it. Values at a temperature count the guest's own harmonic vibrations and its equivalent places, but not the host's vibrations, expansion, melting or changes of phase, which can be worth a decade or two. A relaxation volume is the defect's swelling of the crystal at a fixed shape: the rise in the cell's pressure times its volume, over the bulk modulus for an even scaling of the perfect crystal. A free crystal's can differ much where the crystal is anisotropic or its atoms shift under pressure, and a small one even in sign. The strain energy is roughly what the even swelling would release, and hasn't been taken off.", "known_errors": "We found no sound measurement for this sort of guest and host, so these values are unchecked. In tests, a still finer mesh moved solution and binding energies by up to 0.07 eV (6%) in eight cases, harder datasets at 600 eV by up to 0.04 eV (1%) in six, and a self-consistent density moved five solution energies by up to 0.03 eV (1%). Seventeen metals' vacancies were within 3% of a second program's. The fine mesh's own correction can be 0.6 eV (20 to 60%), so the other methods, which borrow it, aren't wholly independent. The cell's size wasn't tested. Relaxation volumes come from the coarse mesh, and were up to 12% off for five interstitials, and probably about 20% for copper's vacancy, though one doubtful test gave 50%.", "host": {"name": "NiSi₂", "structure": "fluorite", "space_group": "Fm-3m (225)", "r²SCAN lattice constants, Å": [5.385, 5.385, 5.385], "r²SCAN bulk modulus, under a uniform stretch with no relaxation, GPa": 159, "supercell": "192 sites, about 15 Å or more from their images", "formation energy, eV per atom": {"r²SCAN": -0.35, "r²SCAN+rVV10": -0.36, "PBEsol": -0.45, "RPBE": -0.31}, "r²SCAN mean Bader charges, e": {"Ni": -1.01, "Si": 0.51}}, "forms": {"as an interstitial": {"solution energy, eV": {"from diamond": {"static": {"r²SCAN": 3.47, "r²SCAN+rVV10": 3.5, "PBEsol": 3.4, "RPBE": 3.18}}, "from CH₄, leaving H₂": {"static": {"r²SCAN": 4.81, "r²SCAN+rVV10": 4.72, "PBEsol": 4.69, "RPBE": 4.63}, "with zero-point energies": {"r²SCAN": 4.27, "r²SCAN+rVV10": 4.18, "PBEsol": 4.16, "RPBE": 4.11}}}, "agreement": "r²SCAN, r²SCAN+rVV10, PBEsol and RPBE put the static solution energy from diamond from 3.18 to 3.50 eV, a spread of 9% of r²SCAN's value.", "log₁₀ of the solubility in this form": {"under CH₄ and H₂": {"100 °C": {"r²SCAN": -53.7, "r²SCAN+rVV10": -52.5, "PBEsol": -52.3, "RPBE": -51.5}, "400 °C": {"r²SCAN": -27.1, "r²SCAN+rVV10": -26.4, "PBEsol": -26.3, "RPBE": -25.9}, "800 °C": {"r²SCAN": -14.5, "r²SCAN+rVV10": -14.1, "PBEsol": -14.0, "RPBE": -13.8}}}, "r²SCAN's lowest form": {"form": "The guest lies 1.33 Å from the nearest site, which is one of Si.", "guest's nearest atoms' distances, Å": {"Si": [1.78, 1.85, 1.85], "Ni": [1.91]}, "guest's Bader charge, e": -2.37, "guest's Bader volume, Å³": 13.4, "quanta of the guest's vibrations, meV": [57, 86, 103], "relaxation volume, Å³": 11.0, "strain energy of the fixed cell, eV": 0.02, "atoms around the guest (x y z from it, Å)": "Si 0.26 -1.24 -1.24; Si 0.07 1.65 -0.85; Si 0.07 -0.85 1.65; Ni -1.74 0.56 0.56; Si -0.18 1.84 1.84; Ni 1.44 -2.45 0.36; Ni 1.44 0.36 -2.45; Si 2.73 -0.99 -0.99; Si -2.80 -0.91 -0.91; Si 2.62 -0.95 1.73; Si 2.62 1.73 -0.95; Ni 1.27 0.46 3.10; Ni 1.27 3.10 0.46; Si -2.83 1.79 -0.95; Si -2.83 -0.95 1.79"}}, "at the Ni vacancy": {"lone vacancy's formation energy, eV": {"r²SCAN": 2.5, "r²SCAN+rVV10": 2.49, "PBEsol": 2.39, "RPBE": 2.21}, "solution energy, with the making of the vacancy, eV": {"from diamond": {"static": {"r²SCAN": 4.39, "r²SCAN+rVV10": 4.4, "PBEsol": 4.29, "RPBE": 3.97}}, "from CH₄, leaving H₂": {"static": {"r²SCAN": 5.74, "r²SCAN+rVV10": 5.62, "PBEsol": 5.59, "RPBE": 5.42}, "with zero-point energies": {"r²SCAN": 5.18, "r²SCAN+rVV10": 5.07, "PBEsol": 5.05, "RPBE": 4.88}}}, "binding energy, eV": {"static": {"r²SCAN": 1.58, "r²SCAN+rVV10": 1.6, "PBEsol": 1.5, "RPBE": 1.42}, "with zero-point energies": {"r²SCAN": 1.58, "r²SCAN+rVV10": 1.6, "PBEsol": 1.5, "RPBE": 1.43}}, "agreement": "r²SCAN, r²SCAN+rVV10, PBEsol and RPBE put the static binding energy from 1.42 to 1.60 eV, a spread of 11% of r²SCAN's value.", "log₁₀ of the vacancies per host atom that would trap half of the guests": {"100 °C": {"r²SCAN": -21.4, "r²SCAN+rVV10": -21.7, "PBEsol": -20.3, "RPBE": -19.4}, "400 °C": {"r²SCAN": -11.9, "r²SCAN+rVV10": -12.0, "PBEsol": -11.3, "RPBE": -10.7}, "800 °C": {"r²SCAN": -7.5, "r²SCAN+rVV10": -7.6, "PBEsol": -7.1, "RPBE": -6.8}}, "in r²SCAN": {"form": "The guest lies 1.05 Å from the nearest site, which is one of Ni. Site with no atom of its own within 0.7 Å: Ni (1.0 Å from the guest).", "guest's nearest atoms' distances, Å": {"Si": [1.82, 1.95, 1.95, 1.95]}, "guest's Bader charge, e": -2.54, "guest's Bader volume, Å³": 14.8, "quanta of the guest's vibrations, meV": [70, 70, 90], "relaxation volume, Å³": 0.1, "strain energy of the fixed cell, eV": 0.0, "atoms around the guest (x y z from it, Å)": "Si -1.05 -1.05 1.05; Si 1.72 -0.65 0.65; Si -0.65 1.72 0.65; Si -0.65 -0.65 -1.72; Si 2.02 2.02 0.62; Si 2.02 -0.62 -2.02; Si -0.62 2.02 -2.02; Ni -2.19 -2.19 -0.56; Ni -2.19 0.56 2.19; Ni 0.56 -2.19 2.19; Si 1.87 1.87 -1.87"}}, "at the Si vacancy": {"lone vacancy's formation energy, eV": {"r²SCAN+rVV10": 0.32, "PBEsol": 0.8, "RPBE": 0.68}, "solution energy, with the making of the vacancy, eV": {"from diamond": {"static": {"r²SCAN": 3.02, "r²SCAN+rVV10": 3.04, "PBEsol": 3.24, "RPBE": 2.97}}, "from CH₄, leaving H₂": {"static": {"r²SCAN": 4.37, "r²SCAN+rVV10": 4.26, "PBEsol": 4.53, "RPBE": 4.42}, "with zero-point energies": {"r²SCAN": 3.82, "r²SCAN+rVV10": 3.71, "PBEsol": 4.0, "RPBE": 3.89}}}, "binding energy, eV": {"static": {"r²SCAN": 0.7, "r²SCAN+rVV10": 0.78, "PBEsol": 0.96, "RPBE": 0.89}, "with zero-point energies": {"r²SCAN": 0.7, "r²SCAN+rVV10": 0.79, "PBEsol": 0.97, "RPBE": 0.9}}, "log₁₀ of the vacancies per host atom that would trap half of the guests": {"100 °C": {"r²SCAN": -9.2, "r²SCAN+rVV10": -10.4, "PBEsol": -12.8, "RPBE": -11.9}, "400 °C": {"r²SCAN": -5.0, "r²SCAN+rVV10": -5.6, "PBEsol": -7.0, "RPBE": -6.5}, "800 °C": {"r²SCAN": -3.0, "r²SCAN+rVV10": -3.4, "PBEsol": -4.3, "RPBE": -4.0}}, "in r²SCAN": {"form": "The guest lies 1.04 Å from the nearest site, which is one of Ni. Site with no atom of its own within 0.7 Å: Ni (1.0 Å from the guest). An atom of Ni (3.2 Å from the guest) stands on a site of Si.", "guest's nearest atoms' distances, Å": {"Si": [1.81, 1.95, 1.95, 1.95]}, "guest's Bader charge, e": -2.52, "guest's Bader volume, Å³": 14.6, "quanta of the guest's vibrations, meV": [71, 71, 90], "relaxation volume, Å³": -8.3, "strain energy of the fixed cell, eV": 0.01, "atoms around the guest (x y z from it, Å)": "Si -1.05 -1.05 -1.05; Si 1.73 -0.64 -0.64; Si -0.64 1.73 -0.64; Si -0.64 -0.64 1.73; Si 2.00 2.00 -0.45; Si 2.00 -0.45 2.00; Si -0.45 2.00 2.00; Ni 0.56 -2.18 -2.18; Ni -2.18 0.56 -2.18; Ni -2.18 -2.18 0.56; Ni 1.87 1.87 1.87"}}}, "run_times": ["a perfect crystal, relaxed in r²SCAN in VASP, 5 runs (1 to 3 atoms): 63 to 167 s each on 32 vCPUs (AMD EPYC, Intel Xeon).", "a perfect crystal, relaxed in PBEsol in VASP, 4 runs (1 to 3 atoms): 35 to 49 s each on 32 vCPUs (AMD EPYC, Intel Xeon).", "a perfect crystal, relaxed in RPBE in VASP, 4 runs (1 to 3 atoms): 33 to 74 s each on 32 vCPUs (AMD EPYC, Intel Xeon).", "a perfect crystal, relaxed in r²SCAN+rVV10 in VASP, 4 runs (1 to 3 atoms): 68 to 194 s each on 32 vCPUs (AMD EPYC, Intel Xeon).", "a reference gas, relaxed in r²SCAN in VASP, with its vibrations, 2 runs (2 to 5 atoms): 197 to 443 s each on 16 vCPUs (AMD EPYC).", "a reference gas, relaxed in PBEsol in VASP, with its vibrations, 2 runs (2 to 5 atoms): 195 to 223 s each on 16 vCPUs (AMD EPYC).", "a reference gas, relaxed in RPBE in VASP, with its vibrations, 2 runs (2 to 5 atoms): 90 to 269 s each on 16 vCPUs (AMD EPYC, Intel Xeon).", "a reference gas, relaxed in r²SCAN+rVV10 in VASP, with its vibrations, 2 runs (2 to 5 atoms): 550 to 2,214 s each on 16 vCPUs (AMD EPYC).", "single points in r²SCAN and r²SCAN+rVV10 in VASP, with Bader charges by critic2, and r²SCAN's levels on the fine mesh, 8 runs (191 to 193 atoms): 6,162 to 12,226 s each on 32 vCPUs (AMD EPYC).", "a PBEsol single point in VASP, on the coarse mesh, 8 runs (191 to 193 atoms): 1,613 to 2,699 s each on 16 vCPUs (AMD EPYC, Intel Xeon).", "a RPBE single point in VASP, on the coarse mesh, 8 runs (191 to 193 atoms): 2,353 to 4,806 s each on 16 vCPUs (AMD EPYC).", "a search with a learned potential, with no result as it ran out of memory, 5 runs: 36 to 52 s each on 8 vCPUs (AMD EPYC, Intel Xeon).", "a search for forms and paths with the learned potential PET-MAD-S 1.6, which only proposes structures (193 atoms): 5,168 s on 32 vCPUs (AMD EPYC).", "a search for forms and paths with the learned potential PET-OMat-S 1.0, which only proposes structures (193 atoms): 2,801 s on 8 vCPUs (AMD EPYC).", "the choice of the next runs, with any further paths from the learned potential PET-MAD-S 1.6, 3 runs: 2 to 3 s each on 4 vCPUs (AMD EPYC, Intel Xeon).", "a r²SCAN single point in VASP, to screen a proposed structure, 27 runs (191 to 193 atoms): 1,652 to 5,509 s each on 16 vCPUs (AMD EPYC, Intel Xeon).", "a r²SCAN relaxation in VASP, with the guest's force constants, 5 runs (192 to 193 atoms): 6,335 to 10,775 s each on 32 vCPUs (AMD EPYC).", "a r²SCAN search for a saddle in VASP, with the guest's force constants and a descent to its ends, 2 runs (193 atoms): 16,761 to 27,456 s each on 32 vCPUs (AMD EPYC).", "PBEsol single points in VASP, with and without spin, 4 runs (192 to 193 atoms): 3,903 to 6,111 s each on 16 vCPUs (AMD EPYC, Intel Xeon).", "a search with a learned potential, with no result as it ran out of memory, 2 runs: 79 to 99 s each on 4 vCPUs (AMD EPYC).", "a search for single sites' forms with the learned potential PET-MAD-S 1.6, which only proposes structures, 2 runs (191 atoms): 343 to 388 s each on 16 vCPUs (Intel Xeon).", "a search for single sites' forms with the learned potential PET-OMat-S 1.0, which only proposes structures, 2 runs (191 atoms): 324 to 372 s each on 4 vCPUs (AMD EPYC).", "a r²SCAN relaxation in VASP, 2 runs (191 atoms): 2,583 to 3,665 s each on 32 vCPUs (AMD EPYC, Intel Xeon).", "a search for the guest's forms at a vacancy with the learned potential PET-MAD-S 1.6, which only proposes structures, 4 runs (192 atoms): 267 to 479 s each on 32 vCPUs (AMD EPYC, Intel Xeon).", "a search for the guest's forms at a vacancy with the learned potential PET-OMat-S 1.0, which only proposes structures, 2 runs (192 atoms): 275 to 303 s each on 8 vCPUs (AMD EPYC)."]}